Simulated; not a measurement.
{"series": "Ag clusters on bare NiSi(010), in the setting Pnma, whose b is the shortest axis", "what_changes": "the number of atoms", "about": "These values are gathered from the members' own records, and the series may have further members that aren't given here. A pair of members is compared in the methods that have both. The methods disagree on it if two put it in opposite orders, each by more than any stated margin, and it's otherwise too close to tell if one is within that margin. Signs are counted likewise. A percentage is null where the mean size is within the margin. Agreement between methods doesn't show that they're right.", "quantities": [{"quantity": "energy per atom over the bulk metal, in eV", "methods_and_checks": ["Slab DFT in our DFT code, on the lowest flat and heaped clusters that a search with learned potentials and DFT found. Each semilocal method relaxed those, and any hybrid's or VASP's values are single points. A positive binding is a gain. One that breaks or much stretches a bond of the slab counts as reacted, and is used only where no other was found, or where most clusters react. A cluster is heaped if an atom sits on top of others, or stands over 1.2 Å above one and clearly further from the slab, so an upright one counts. Any other is called flat, and can be tilted, puckered or even three-dimensional. Either may be a saddle. This method missed our own marks against measurements. In r²SCAN+rVV10, dimers' binding on metals had a median error of 47% (0.09 eV; always guessing the measured median gives 34%), too strong in 6 of 14, with the right sign in 10 of 11 changes over 0.1 eV. Lone atoms' binding, nearly all on metals, had a median error of 26% (0.53 eV; always guessing the measured median gives 15%), too strong in 21 of 26, with the right sign in 48 of 62 changes over 0.1 eV. Whether the flat cluster of six is the lower gave the observed wetting in 50 of 59 pairs, and wrongly said 'wets' in 9 and 'does not wet' in 0, while guessing that metals alone are wetted gets 50. No nitride, silica or passivated face was among these. The search can miss a form's lowest cluster, and the slab, its mesh or a sheet's cell can be too small. A search of twice the effort from another seed, on 25 random pairs whose surface mostly stays intact, ended over 0.1 eV lower for 8 of 129 structures and as much higher for 1 (by at most 1.2 eV, or 11% of that one's binding against free atoms). It found 6 forms that the first hadn't, and missed 3. With a denser mesh (and a metal one layer thicker) or a wider sheet, the binding per atom of 12 clusters of four against free atoms moved by at most 0.09 eV (2%). Heaped less flat moved by at most 0.11 eV (10% of its mean size), but for one case whose new search missed the lowest heap, by 2.0 eV."], "members": [{"member": "2 atoms", "note": "The surface reacts, and a lower structure may well have been missed.", "r²SCAN+rVV10": 0.02, "RPBE": -0.17}, {"member": "3 atoms", "note": "The surface reacts, and a lower structure may well have been missed.", "r²SCAN+rVV10": 0.0, "RPBE": -0.17}], "agreement": {"margin": 0.04, "RPBE against r²SCAN+rVV10": {"on_each_member's_sign": {"agree": 0, "disagree": 0, "too_close_to_tell": 2}, "on_each_pair's_order": {"agree": 0, "disagree": 0, "too_close_to_tell": 1}, "mean_difference": -0.18, "mean_absolute_difference_as_percent_of_the_mean_size": null, "mean_absolute_difference_in_changes_between_members_as_percent_of_their_mean_size": null}}}]}